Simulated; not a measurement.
{"formula": "Y2GeRuO8", "space_group": "C2", "property": "altermagnetism and spin splitting", "method": {"name": "r²SCAN", "program": "dft", "known_error": "Its classing of a given order agreed with a second analysis for all 137 antiferromagnets in our tests, so it is as sure as the calculated order and structure."}, "notes": ["These values belong to the calculated collinear order, which may well not be the real one, and another order would have others.", "The remaining notes are on the crystal's structure and ground state.", "r²SCAN can choose the wrong magnetic order, or give one to a crystal that really has none."], "caution": "The crystal's structure or ground state is in some doubt; see the notes after the results.", "values": {"is_altermagnet": false, "largest_spin_moment_within_a_sphere_μB": 0.86}, "structure": {"cell": {"a": 6.92, "b": 11.075, "c": 4.92, "beta": 131.24}, "sites": [["Y", "2a", 0, 0, 0], ["Y", "2b", 0, 0.2653, 0.5], ["Ge", "2a", 0, 0.5118, 0], ["Ru", "2b", 0, 0.724, 0.5], ["O", "4c", 0.1434, 0.8337, 0.4064], ["O", "4c", 0.1571, 0.4247, 0.9], ["O", "4c", 0.2183, 0.5976, 0.4112], ["O", "4c", 0.2259, 0.1712, 0.0533]], "relaxed_in": "r²SCAN", "starting_structure": "a guess, made by putting other elements into another crystal's structure, and relaxing or resizing it with learned potentials"}, "ground_state": {"method": "r²SCAN", "program": "dft", "energy_above_hull_meV_per_atom": 18, "magnetic_order": "antiferromagnetic"}, "notes_on_the_results": {"notes": ["In the calculated order, spins are opposed in all of the Ru–Ru pairs at 4.92 Å and in all at 5.22 Å. The real crystal's pattern can be another.", "It isn't an altermagnet, since a translation takes one spin's atoms to the other's, which makes the two spins' bands the same at every k-point. None of the orders that were searched is one.", "The remaining notes are on the crystal's structure and ground state.", "Without a U, the gap in r²SCAN of a compound with moments on an open d shell can be several times too narrow.", "The ground state leaves out spin–orbit coupling, which is strong on Ru, and can change or remove the moments, and with them the order and any gap."]}}